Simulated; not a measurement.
{"formula": "Fr2TlNbO4", "space_group": "I-4", "property": "Bader charges", "method": {"name": "r²SCAN, with Bader's analysis of the density", "program": "our DFT code", "known_error": "In our tests on over 100 crystals, our DFT code's and VASP's mean charges of an element differed by 0.01 e in the median, and by about 0.3 e at most, in perchlorates, where our DFT code's match a calculation with all the electrons."}, "notes": ["A Bader charge is not an oxidation state: in a salt it's usually smaller, and in an alloy it also counts how the atoms share the space.", "Our own script averages the atoms' charges, and gives any maximum of the density on a bond between two like atoms of a non-metal or metalloid to those atoms.", "The values leave out spin–orbit coupling.", "The remaining notes are on the crystal's structure and ground state.", "Nearly all the compounds of Fr from which the hull is built are copies of like elements' compounds, so a missing competing phase is likelier than usual.", "The gap in r²SCAN is typically 20 to 30% too narrow, by our tests.", "With spin–orbit coupling a gap in r²SCAN is usually too narrow, so it needn't be nearer the real one than the gap without."], "structure": {"cell": {"a": 7.002, "c": 8.201}, "sites": [["Fr", "2a", 0, 0, 0], ["Fr", "2c", 0, 0.5, 0.25], ["Tl", "2b", 0, 0, 0.5], ["Nb", "2d", 0, 0.5, 0.75], ["O", "8g", 0.1328, 0.327, 0.6208]], "relaxed_in": "r²SCAN", "starting_structure": "a guess, made by putting other elements into another crystal's structure, with its cell estimated from like compounds, by learned potentials and a fit to DFT's volumes"}, "values": {"mean_charges_e": {"Fr": 0.86, "Tl": 0.73, "Nb": 2.61, "O": -1.26}, "mean_basin_volumes_Å3": {"Fr": 39.9, "Tl": 31.2, "Nb": 12.1, "O": 19.5}}, "ground_state": {"method": "r²SCAN", "program": "our DFT code", "energy_above_hull_meV_per_atom": 46, "magnetic_order": "none"}, "run_times": {"this_property": ["Our DFT code, r²SCAN single point with Bader charges (8 atoms, 192 k-points): 8 s on 4 vCPUs (AMD EPYC)."]}}